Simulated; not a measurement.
{"series": "Ordered monolayers: R = 12,12,12-trifluorododecyl; O–H* + R–SiMe₂(NMe₂) → O–SiMe₂R* + HNMe₂", "what_changes": "the face", "about": "These values are gathered from the members' own records, and the series may have further members that aren't given here. A pair of members is compared in the methods that have both. The methods disagree on it if two put it in opposite orders, each by more than any stated margin, and it's otherwise too close to tell if one is within that margin. Signs are counted likewise. A percentage is null where the mean size is within the margin. Agreement between methods doesn't show that they're right.", "quantities": [{"quantity": "the energy of the equation, per molecule, in eV", "methods_and_checks": ["Plane-wave PAW DFT in VASP 6.6.1, at 0 K with no vibrations. rev-vdW-DF2 relaxed the structures, and r²SCAN+rVV10, optB88-vdW and BEEF-vdW are single points on those. Each member's value is that of its density nearest to close packing, of up to three, leaving out any so crowded that a sparser layer is over 0.1 eV lower per molecule and lower even per area, and if possible any with an unbound molecule. Its note gives that density, which also moves its values. These calculations missed our marks against measured monolayers, as their changes of work function are off by 69 to 87%, mostly too negative, and their energies are unchecked. A second, harder search of 55 random layers found a packing over 0.1 eV lower for 3 of them, by up to 0.3 eV (16%). It moved their changes of work function, which depend strongly on the packing, by about 0.14 eV (12%) on average, and by up to 1.6 eV."], "members": [{"member": "4H-SiC(0001), with one OH on each top Si atom", "note": "At 2.44 molecules per nm².", "rev-vdW-DF2": -0.9, "r²SCAN+rVV10": -1.04, "optB88-vdW": -1.46, "BEEF-vdW": -0.58}, {"member": "hydroxylated α-Al₂O₃(0001), with 15.3 bridging OH per nm²", "note": "At 2.56 molecules per nm².", "rev-vdW-DF2": -1.13, "r²SCAN+rVV10": -1.19, "optB88-vdW": -1.65, "BEEF-vdW": -0.78}, {"member": "α-cristobalite SiO₂(101) with 4.9 single silanols per nm²", "note": "At 2.45 molecules per nm².", "rev-vdW-DF2": -1.66, "r²SCAN+rVV10": -1.72, "optB88-vdW": -2.21, "BEEF-vdW": -1.68}, {"member": "α-quartz SiO₂(0001) with 9.7 geminal silanols per nm²", "note": "At 2.44 molecules per nm².", "rev-vdW-DF2": -1.27, "r²SCAN+rVV10": -1.33, "optB88-vdW": -1.78, "BEEF-vdW": -1.27}], "agreement": {"margin": 0.1, "all methods": {"on_each_member's_sign": {"agree": 4, "disagree": 0}, "on_each_pair's_order": {"agree": 6, "disagree": 0}}, "r²SCAN+rVV10 against rev-vdW-DF2": {"on_each_member's_sign": {"agree": 4, "disagree": 0}, "on_each_pair's_order": {"agree": 6, "disagree": 0}, "mean_difference": -0.08, "mean_absolute_difference_as_percent_of_the_mean_size": 6.5, "mean_absolute_difference_in_changes_between_members_as_percent_of_their_mean_size": 9.9}, "optB88-vdW against rev-vdW-DF2": {"on_each_member's_sign": {"agree": 4, "disagree": 0}, "on_each_pair's_order": {"agree": 6, "disagree": 0}, "mean_difference": -0.535, "mean_absolute_difference_as_percent_of_the_mean_size": 43.1, "mean_absolute_difference_in_changes_between_members_as_percent_of_their_mean_size": 7.4}, "BEEF-vdW against rev-vdW-DF2": {"on_each_member's_sign": {"agree": 4, "disagree": 0}, "on_each_pair's_order": {"agree": 6, "disagree": 0}, "mean_difference": 0.162, "mean_absolute_difference_as_percent_of_the_mean_size": 13.9, "mean_absolute_difference_in_changes_between_members_as_percent_of_their_mean_size": 59.1}}}, {"quantity": "the change of work function, in eV", "methods_and_checks": ["Plane-wave PAW DFT in VASP 6.6.1, at 0 K with no vibrations. rev-vdW-DF2 relaxed the structures, and r²SCAN+rVV10, optB88-vdW and BEEF-vdW are single points on those. Each member's value is that of its density nearest to close packing, of up to three, leaving out any so crowded that a sparser layer is over 0.1 eV lower per molecule and lower even per area, and if possible any with an unbound molecule. Its note gives that density, which also moves its values. These calculations missed our marks against measured monolayers, as their changes of work function are off by 69 to 87%, mostly too negative, and their energies are unchecked. A second, harder search of 55 random layers found a packing over 0.1 eV lower for 3 of them, by up to 0.3 eV (16%). It moved their changes of work function, which depend strongly on the packing, by about 0.14 eV (12%) on average, and by up to 1.6 eV."], "members": [{"member": "4H-SiC(0001), with one OH on each top Si atom", "note": "At 2.44 molecules per nm².", "rev-vdW-DF2": 0.23, "r²SCAN+rVV10": 0.27, "optB88-vdW": 0.24, "BEEF-vdW": 0.24}, {"member": "hydroxylated α-Al₂O₃(0001), with 15.3 bridging OH per nm²", "note": "At 2.56 molecules per nm².", "rev-vdW-DF2": 1.74, "r²SCAN+rVV10": 1.81, "optB88-vdW": 1.76, "BEEF-vdW": 1.78}, {"member": "α-cristobalite SiO₂(101) with 4.9 single silanols per nm²", "note": "At 2.45 molecules per nm².", "rev-vdW-DF2": -0.47, "r²SCAN+rVV10": -0.45, "optB88-vdW": -0.47, "BEEF-vdW": -0.46}, {"member": "α-quartz SiO₂(0001) with 9.7 geminal silanols per nm²", "note": "At 2.44 molecules per nm².", "rev-vdW-DF2": 0.02, "r²SCAN+rVV10": 0.03, "optB88-vdW": 0.02, "BEEF-vdW": 0.04}], "agreement": {"margin": 0.3, "all methods": {"on_each_member's_sign": {"agree": 2, "disagree": 0, "too_close_to_tell": 2}, "on_each_pair's_order": {"agree": 5, "disagree": 0, "too_close_to_tell": 1}}, "r²SCAN+rVV10 against rev-vdW-DF2": {"on_each_member's_sign": {"agree": 2, "disagree": 0, "too_close_to_tell": 2}, "on_each_pair's_order": {"agree": 5, "disagree": 0, "too_close_to_tell": 1}, "mean_difference": 0.035, "mean_absolute_difference_as_percent_of_the_mean_size": 5.7, "mean_absolute_difference_in_changes_between_members_as_percent_of_their_mean_size": 2.9}, "optB88-vdW against rev-vdW-DF2": {"on_each_member's_sign": {"agree": 2, "disagree": 0, "too_close_to_tell": 2}, "on_each_pair's_order": {"agree": 5, "disagree": 0, "too_close_to_tell": 1}, "mean_difference": 0.0075, "mean_absolute_difference_as_percent_of_the_mean_size": 1.2, "mean_absolute_difference_in_changes_between_members_as_percent_of_their_mean_size": 1.0}, "BEEF-vdW against rev-vdW-DF2": {"on_each_member's_sign": {"agree": 2, "disagree": 0, "too_close_to_tell": 2}, "on_each_pair's_order": {"agree": 5, "disagree": 0, "too_close_to_tell": 1}, "mean_difference": 0.02, "mean_absolute_difference_as_percent_of_the_mean_size": 3.3, "mean_absolute_difference_in_changes_between_members_as_percent_of_their_mean_size": 1.5}}}]}